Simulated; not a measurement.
{"subject": "Segregation of Na to the Σ5 (310)[001] symmetric tilt boundary of Mo (bcc)", "series": ["Guests at the Σ5 (310)[001] symmetric tilt boundary of Mo (bcc), in which the guest changes", "Na at the grain boundaries of Mo (bcc), in which the boundary changes", "Na at the Σ5 (310)[001] symmetric tilt boundary of bcc metals, in which the host changes"], "method": "Plane-wave PAW r²SCAN in our DFT code, at a cutoff of 450 eV, with no spin–orbit coupling, zero-point energy or entropy. The periodic cell has 130 sites and one guest for every 0.78 nm² of the boundary, 9.3 Å from its images. Its size is fixed, and its second boundary, whose atoms are held, is 13.2 Å away. The learned potential PET-MAD proposed forms at the boundary from 19 starts. r²SCAN relaxed 5 of those forms, mostly the likeliest to be lowest. The perfect crystal, in a cell of 128 sites, was searched likewise. The starts had the guest both on sites and in holes, and an atom that it replaces goes to the perfect crystal. A guest beside a vacancy wasn't tried, and a large one may lie lower there. Relaxations ran to 0.015 eV/Å, looser than the program's default, on 5 k-points with a Gaussian smearing of 0.25 eV. Each energy is a single point on 26 k-points, at a smearing of 0.15 eV, with a search for lower electronic states, extrapolated to no smearing. In those the program solves a few k-points and interpolates to the rest, which isn't its default, and the search's trials take a coarser mesh. The other cells' meshes are about as dense. The other methods are such single points on r²SCAN's lowest structures, scaled to their own volume of Mo: PBEsol (300 eV, lengths × 0.9932) and RPBE (300 eV, lengths × 1.008). Neighbours are an element's atoms up to 1.25 times as far as its nearest. A segregation energy is a form's energy less that of the guest's lowest form in the perfect crystal, so a negative one means that the boundary binds it. Whether the guest would dissolve or precipitate isn't tested.", "known_errors": "In our tests on 14 cases in metals, twice the area moved the lowest segregation energy by 0.04 eV on average (6% of the mean size, and at most 0.20 eV), and the change in the work of separation by 0.05 eV on average (5% of the mean size, and at most 0.39 eV). Harder searches on other potentials found a form over 0.05 eV lower, in the bulk or at the boundary, in none of 40 random cases, and on the faces in 1 of 40.", "lab_check": "This sort missed its lab check, of segregation energies in metals. Differences between guests' enthalpies in one metal were off by 0.43 eV, or 139% of their measured size. The median of three of our higher-energy boundaries stood for a polycrystal. Ours is the lowest site's energy at 0 K, while a measurement is made hot, and averages over many sites.", "clean_boundary": {"method": "r²SCAN", "crystal": "bcc", "sigma": 5, "disorientation_deg": 36.87, "energy_J_m2": 1.835, "excess_volume_A": 0.24, "work_of_separation_J_m2": 4.91, "roomiest_hole_radius_A": 2.19, "roomiest_hole_radius_in_the_bulk_A": 1.76, "repeat_in_coincidence_cells": 1, "found_by": "A search of 1,734 trials on interatomic potentials, ranked by the learned PET-MAD, varied the grains' slide, the boundary's number of atoms and its repeat, at the crystal's composition. r²SCAN relaxed the lowest candidates, and this is the lowest of those that ended soundly, or the simplest that ties with it."}, "in_the_perfect_crystal": [{"form": "in place of Mo", "r²SCAN": {"site_without_the_guest": {"neighbours": "14 Mo at a mean 2.91 Å", "Voronoi_volume_A3": 15.6}, "guest_to_neighbours_A": {"Mo": [2.78, 2.78, 2.78, 2.78, 2.78, 2.78, 2.78, 2.78, 3.14, 3.14, 3.14, 3.14, 3.14, 3.14]}, "guest_Voronoi_volume_A3": 16.3, "largest_move_of_the_host_A": 0.06, "guest_Bader_charge_e": 0.71}}], "at_the_boundary": [{"form": "in place of Mo, on the plane (the roomiest site)", "such_places_per_nm2": 6.37, "r²SCAN": {"site_without_the_guest": {"neighbours": "12 Mo at a mean 2.95 Å", "Voronoi_volume_A3": 17.3}, "guest_to_neighbours_A": {"Mo": [2.68, 2.68, 2.81, 2.81, 3.0, 3.0, 3.11, 3.11, 3.19, 3.19, 3.2, 3.2, 3.34, 3.34]}, "guest_Voronoi_volume_A3": 18.5, "largest_move_of_the_host_A": 0.1, "guest_Bader_charge_e": 0.72, "segregation_energy_eV": -0.68}}, {"form": "in place of Mo, 1.2 Å from the plane", "such_places_per_nm2": 12.74, "r²SCAN": {"site_without_the_guest": {"neighbours": "11 Mo at a mean 2.87 Å", "Voronoi_volume_A3": 16.4}, "guest_to_neighbours_A": {"Mo": [2.55, 2.69, 2.76, 2.8, 2.83, 2.88, 3.14, 3.14, 3.15, 3.18]}, "guest_Voronoi_volume_A3": 17.6, "largest_move_of_the_host_A": 0.17, "guest_Bader_charge_e": 0.71, "segregation_energy_eV": -0.53}}, {"form": "in place of Mo, 2.1 Å from the plane", "such_places_per_nm2": 12.74, "r²SCAN": {"site_without_the_guest": {"neighbours": "13 Mo at a mean 2.90 Å", "Voronoi_volume_A3": 16.0}, "guest_to_neighbours_A": {"Mo": [2.67, 2.69, 2.78, 2.82, 2.84, 2.86, 2.88, 3.05, 3.1, 3.11, 3.16, 3.2, 3.23]}, "guest_Voronoi_volume_A3": 17.2, "largest_move_of_the_host_A": 0.15, "guest_Bader_charge_e": 0.71, "segregation_energy_eV": -0.3}}, {"form": "in place of Mo, 3.1 Å from the plane (the tightest site)", "such_places_per_nm2": 12.74, "r²SCAN": {"site_without_the_guest": {"neighbours": "13 Mo at a mean 2.88 Å", "Voronoi_volume_A3": 15.6}, "guest_to_neighbours_A": {"Mo": [2.7, 2.75, 2.77, 2.78, 2.78, 2.79, 2.81, 2.83, 3.11, 3.12, 3.15, 3.15, 3.17, 3.29]}, "guest_Voronoi_volume_A3": 16.3, "largest_move_of_the_host_A": 0.11, "guest_Bader_charge_e": 0.71, "segregation_energy_eV": 0.05}}], "lowest_form": {"segregation_energy_eV": {"r²SCAN": -0.68, "PBEsol": -0.58, "RPBE": -0.62}, "agreement": "The methods agree on the sign. In r²SCAN, PBEsol and RPBE the boundary binds the guest. They span 0.10 eV, or 15% of the largest.", "second_code": "On the same structures and the relaxations' k-points, VASP's r²SCAN differs from our DFT code's by -0.001 eV, or 0.1% of the value."}, "cohesion": {"method": "The cell is parted at the weakest cut that was found for the clean boundary (others may be as weak) by 13 Å of vacuum, with a dipole correction, and relaxed. The change in the work of separation is the guest's energy on the faces less that in its lowest form at the boundary (Rice and Wang's measure), so a positive one strengthens it and a negative one embrittles it. This is ideal brittle parting, with no plasticity, and it matters only as far as the guest gathers there. r²SCAN relaxed 3 of the potential's forms on the faces.", "lab_check": "This sort passed its lab check, of the sign of a guest's effect on cohesion in metals. Most of those measurements are loose, and the size of the change is unchecked.", "with_the_guest_in_its_lowest_form_on_or_just_under_either_face": {"form": "in place of Mo, 1.1 Å beyond the outermost plane of a face", "r²SCAN": {"site_without_the_guest": {"neighbours": "7 Mo at a mean 2.79 Å"}, "guest_off_that_site_A": 1.14, "guest_to_neighbours_A": {"Mo": [3.29, 3.29, 3.31, 3.4, 3.4, 3.43, 3.43, 3.99]}, "largest_move_of_the_host_A": 0.14, "guest_Bader_charge_e": 0.78, "change_in_work_function_eV": -0.48, "segregation_energy_eV": -4.18}, "change_in_work_of_separation_eV_per_guest": {"r²SCAN": -3.51, "PBEsol": -3.61, "RPBE": -3.38}, "at_this_coverage": {"r²SCAN": {"J_m2": -0.72, "percent_of_the_clean_work": -14.6}}, "agreement": "The methods agree on the sign. In r²SCAN, PBEsol and RPBE it lowers the work of separation of the boundary. They span 0.23 eV, or 6% of the largest."}, "with_the_guest_left_where_that_cut_finds_it": "the same form"}, "structure": {"about": "The lowest form at the boundary, relaxed in r²SCAN, in Å, from the guest outwards. The boundary is normal to z.", "cell": [[7.877, 4.982, 0.0], [-7.877, 4.982, 0.0], [0.0, 0.0, 26.391]], "atoms": "Na 0.00 0.00 0.00; Mo 1.27 0.83 -2.21; Mo -1.27 0.84 2.21; Mo -1.21 -2.22 1.23; Mo 1.20 -2.23 -1.23; Mo 1.92 0.82 2.16; Mo -1.92 0.82 -2.16; Mo 0.42 2.83 1.22; Mo -0.42 2.83 -1.22; Mo 2.01 -2.17 1.18; Mo -2.01 -2.17 -1.18; Mo 3.20 -0.16 0.01; Mo -3.20 -0.16 -0.01; Mo -0.34 -1.15 -3.11; Mo 0.34 -1.15 3.11; Mo 2.70 2.78 -1.19; Mo -2.70 2.78 1.19; Mo 2.81 -1.15 -3.11; Mo -2.82 -1.15 3.11; Mo -0.33 1.82 -4.14; Mo 0.33 1.82 4.14; Mo 0.32 -4.16 2.11; Mo -0.32 -4.16 -2.11; Mo 3.49 -1.16 3.11; Mo -3.50 -1.16 -3.11; Mo 4.42 0.82 -2.10; Mo -4.42 0.82 2.10; Mo 4.33 -2.16 -1.20; Mo -4.33 -2.16 1.20; Mo 1.23 3.84 -3.12; Mo -1.24 3.85 3.12; Mo 1.24 -0.17 -5.13; Mo -1.24 -0.17 5.13; Mo 2.82 1.82 -4.12; Mo -2.82 1.82 4.12; Mo -1.25 -3.16 4.13; Mo 1.25 -3.16 -4.13; Mo -1.90 -0.17 -5.12; Mo 1.90 -0.17 5.12; Mo 1.91 -3.15 4.13; Mo -1.91 -3.16 -4.13; Mo 5.06 0.82 2.11; Mo -5.06 0.81 -2.11; Mo 3.48 1.82 4.11; Mo -3.48 1.82 -4.11; Mo -6.30 -0.14 0.00; Mo 6.30 -0.14 0.00; Mo 0.33 -2.15 6.10; Mo -0.33 -2.15 -6.10; Mo 4.39 -0.16 -5.10; Mo -4.39 -0.16 5.10; Mo 5.97 -1.14 -3.12; Mo -5.98 -1.13 3.12; Mo 1.24 2.83 -6.10; Mo -1.25 2.83 6.10; Mo 1.90 2.83 6.10; Mo -1.91 2.83 -6.10; Mo 2.82 -2.16 -6.10; Mo -2.82 -2.15 6.10; Mo 0.33 0.83 7.11; Mo -0.33 0.83 -7.11; Mo 5.05 -0.17 5.10; Mo -5.06 -0.17 -5.10; Mo 3.48 -2.15 6.11; Mo -3.48 -2.15 -6.11; Mo 2.82 0.83 -7.11; Mo -2.82 0.83 7.11; Mo 3.48 0.83 7.10; Mo -3.48 0.83 -7.11; Mo -1.25 -1.17 8.10; Mo 1.24 -1.17 -8.10; Mo 1.24 -4.16 -7.11; Mo -1.25 -4.16 7.11; Mo 1.91 -1.16 8.10; Mo -1.91 -1.16 -8.10; Mo 0.33 3.82 8.10; Mo -0.33 3.82 -8.10; Mo 7.55 -0.16 -5.11; Mo -7.55 -0.16 5.11; Mo 4.40 -1.16 -8.10; Mo -4.40 -1.16 8.10; Mo 5.97 0.83 -7.11; Mo -5.97 0.83 7.11; Mo 1.24 1.83 -9.08; Mo -1.25 1.84 9.08; Mo 1.91 1.83 9.08; Mo -1.91 1.83 -9.08; Mo 0.33 -3.15 9.08; Mo 5.06 -1.16 8.10; Mo -0.33 -3.15 -9.08; Mo -5.06 -1.16 -8.10; Mo 2.82 -3.15 -9.08; Mo -2.82 -3.15 9.08; Mo 0.33 -0.17 10.09; Mo -0.34 -0.17 -10.09; Mo 4.40 1.83 -9.09; Mo -4.40 1.83 9.09; Mo 2.81 -0.18 -10.09; Mo -2.82 -0.17 10.09; Mo 3.49 -0.18 10.09; Mo -3.49 -0.18 -10.09; Mo 1.26 -2.15 -11.09; Mo -1.26 -2.15 11.09; Mo 1.89 -2.15 11.09; Mo -1.89 -2.15 -11.09; Mo -0.32 2.84 -11.09; Mo 0.32 2.84 11.09; Mo 5.96 -0.18 -10.09; Mo -5.97 -0.17 10.09; Mo 2.83 2.84 -11.09; Mo -2.83 2.84 11.09; Mo 6.64 -0.18 10.09; Mo -6.64 -0.18 -10.09; Mo -1.15 0.84 12.00; Mo 1.15 0.84 -12.00; Mo 4.40 -2.15 -11.09; Mo -4.41 -2.15 11.09; Mo 2.00 0.84 12.00; Mo -2.00 0.84 -12.00; Mo 0.42 -4.14 12.00; Mo -0.42 -4.14 -12.00; Mo 4.30 0.84 -12.00; Mo -4.31 0.84 12.00; Mo 5.15 0.84 12.00; Mo -5.15 0.84 -12.00; Mo 0.00 -1.20 13.20; Mo 3.15 -1.20 13.20; Mo -3.15 -1.20 13.20; Mo 1.57 3.78 13.20; Mo -1.58 3.78 13.20"}, "run_times": ["relaxations with the learned potential PET-MAD, which propose the guest's sites, 3 runs (128 to 130 atoms): 68 to 124 s each on 16 vCPUs (AMD EPYC, Intel Xeon).", "r²SCAN relaxation in our DFT code, 13 runs (128 to 131 atoms): 177 to 1,018 s each on 8 vCPUs (AMD EPYC, Intel Xeon).", "r²SCAN single point, with a search for lower electronic states, in our DFT code, 5 runs (128 to 130 atoms): 340 to 826 s each on 16 vCPUs (AMD EPYC, AMD EPYC 9755).", "PBEsol stresses of the perfect crystal, for its lattice, in our DFT code (1 atoms): 5 s on 16 vCPUs (AMD EPYC).", "PBEsol single point, with a search for lower electronic states, in our DFT code, 2 runs (128 to 130 atoms): 22 to 27 s each on one H100.", "PBEsol single point, with a search for lower electronic states, in our DFT code, 3 runs (128 to 130 atoms): 144 to 428 s each on 16 vCPUs (AMD EPYC).", "RPBE stresses of the perfect crystal, for its lattice, in our DFT code (1 atoms): 4 s on 16 vCPUs (AMD EPYC).", "RPBE single point, with a search for lower electronic states, in our DFT code, 2 runs (128 to 130 atoms): 17 to 26 s each on one H100.", "RPBE single point, with a search for lower electronic states, in our DFT code, 3 runs (128 to 130 atoms): 100 to 892 s each on 16 vCPUs (AMD EPYC, Intel Xeon).", "r²SCAN single point, with a search for lower electronic states, in our DFT code, 4 runs (130 to 131 atoms): 43 to 83 s each on one H100.", "r²SCAN relaxation in our DFT code, 5 runs (130 to 131 atoms): 18 to 38 s each on one H100.", "r²SCAN single point, with a search for lower electronic states, in our DFT code (130 atoms): 69 s on one H200.", "PBEsol single point, with a search for lower electronic states, in our DFT code (130 atoms): 28 s on one H200.", "RPBE single point, with a search for lower electronic states, in our DFT code (130 atoms): 28 s on one H200."]}